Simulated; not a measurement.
{"formula": "Sr8Rh3TaO16", "space_group": "I-4", "property": "plasma frequency and Fermi velocity", "method": {"name": "r²SCAN", "program": "The DFT code and BoltzTraP2 26.3.1", "known_error": "In our tests on 28 metals, its plasma frequencies missed the measured ones by 13% in the median and were mostly too high, most of all in the magnets Fe and FeSn, at 1.7 and 2.6 times the measured."}, "notes": ["BoltzTraP2 interpolated the bands from 1638 irreducible k-points. The sums over the Fermi surface are at 300 K, without spin–orbit coupling. The plasma frequency is Drude's, unscreened. All electrons are taken to have one mean free path λ, which isn't calculated. Correlations that make electrons heavier are left out.", "These are the figures of the magnetic order that is given, and can change much with that order.", "The remaining notes are on the crystal's structure and ground state.", "Without a U, r²SCAN can turn an insulating oxide or halide with moments into a metal.", "The magnetic orders were compared without spin–orbit coupling, which is strong on Rh, and can change which is lowest.", "r²SCAN can give a metal moments that are too large, or that the real one lacks, and can choose the wrong order."], "caution": "Some of these results are doubtful; see the notes after them.", "structure": {"cell": {"a": 5.515, "c": 25.585}, "sites": [["Sr", "4e", 0, 0, 0.1753], ["Sr", "4e", 0, 0, 0.3247], ["Sr", "4f", 0, 0.5, 0.0734], ["Sr", "4f", 0, 0.5, 0.5721], ["Rh", "2a", 0, 0, 0], ["Rh", "2b", 0, 0, 0.5], ["Rh", "2c", 0, 0.5, 0.25], ["Ta", "2d", 0, 0.5, 0.75], ["O", "4e", 0, 0, 0.0805], ["O", "4e", 0, 0, 0.4195], ["O", "4f", 0, 0.5, 0.1686], ["O", "4f", 0, 0.5, 0.6706], ["O", "8g", 0.2089, 0.2911, 0.0002], ["O", "8g", 0.2362, 0.2407, 0.75]], "relaxed_in": "r²SCAN", "starting_structure": "a guess, made by putting other elements into another crystal's structure, and relaxing or resizing it with learned potentials"}, "values": {"plasma_frequency_eV": 1.55, "rms_fermi_velocity_1e5_m_per_s": 2.4, "resistivity_times_mean_free_path_1e-16_ohm_m2": 53.6, "lowest_plasma_frequency_eV": 0.09, "highest_plasma_frequency_eV": 1.89, "resistivity_times_mean_free_path_along_best_axis_1e-16_ohm_m2": 35.8, "resistivity_times_mean_free_path_along_worst_axis_1e-16_ohm_m2": null, "spin_polarisation_of_current_percent": -74}, "ground_state": {"method": "r²SCAN", "program": "dft", "energy_above_hull_meV_per_atom": 2, "magnetic_order": "ferromagnetic", "kind_of_order_is_decided_in_this_method": false}, "notes_on_the_results": {"notes": ["The plasma frequency is 1.89 eV in the ab plane and 0.09 along c, with a root mean square of 1.55.", "The resistivity times λ is 35.8 × 10⁻¹⁶ Ω m² in the ab plane and 7400 along c, with a harmonic mean of 53.6. A product of over 999 isn't given as a value, since it is only rough, and the k-mesh's noise can make it far too low.", "The mean plasma frequency is 0.56 eV for the majority spin and 1.44 eV for the minority spin, which add in squares. In these sums the two spins have 0.03 and 0.19 states per eV and atom, with root-mean-square velocities of 2.22 and 2.43 × 10⁵ m/s. With one relaxation time, the current's spin polarisation is 74%, in favour of the minority spin.", "A plasma frequency under 0.2 eV may be mostly the k-mesh's noise.", "The remaining notes are on the crystal's structure and ground state.", "The magnetic order is undecided, since the lowest states are too close to rank with confidence."]}, "run_times": {"this_property": ["r²SCAN single point with band energies, 13 runs (28 atoms, 512 k-points, spin-polarised): from 3.0 min (bands at 40 k-points) to 7.4 min (bands at 410 k-points) on 16 vCPUs (AMD EPYC), summing to 74 min.", "BoltzTraP2, band interpolation and Boltzmann transport, 5 runs (28 atoms, 14 bands): from 3 s (40 irreducible k-points) to 21 s (1,638 irreducible k-points) on 4 vCPUs (AMD EPYC), summing to 34 s.", "Together these used 20 vCPU-hours."]}}